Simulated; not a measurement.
{"series": "Paramagnetic pairs with a vacancy of O in hexagonal La₂O₃, at the charge -3", "what_changes": "its partner (a small v is a vacancy)", "about": "These values are gathered from the members' own records, and the series may have further members that aren't given here. A pair of members is compared in the methods that have both. The methods disagree on it if two put it in opposite orders, each by more than any stated margin, and it's otherwise too close to tell if one is within that margin. Signs are counted likewise. A percentage is null where the mean size is within the margin. Agreement between methods doesn't show that they're right.", "quantities": [{"quantity": "the principal hyperfine coupling of ¹³⁹La, for the shell and along the axis where it's largest in HSE06, in MHz", "methods_and_checks": ["These are calculated by DFT in VASP, in HSE06, a dielectric-dependent PBE0, r²SCAN and PBEsol, all at HSE06's static structure, with no spin–orbit coupling. Even in the hybrids, a small isotropic part can be off by tens of per cent or more for that reason, as each record's tests on radicals show. Each cell has one k-point. For the same spin density a coupling goes as 1/S. Against measured couplings, HSE06's median error in size was 7% for nuclei other than transition-metal guests' own, which passed our check, and 39% for those, which missed it: d³ and d⁵ ions were too small, and the d⁷ and d⁸ ions of Co, Ni and Cu too large."], "members": [{"member": "F_O, S = 1", "note": "on site 1 of O's 2 kinds (6 La at a mean 2.73 Å in the crystal) and site 2 of O's 2 kinds (4 La at a mean 2.39 Å in the crystal); another state is close", "HSE06": 140.0, "DD-PBE0": 139.0, "r²SCAN": 141.0}, {"member": "H_i, S = 1", "note": "on site 2 of O's 2 kinds (4 La at a mean 2.39 Å in the crystal); perhaps not the lowest state", "HSE06": -90.1, "DD-PBE0": -88.9, "r²SCAN": -87.7, "PBEsol": -49.9}, {"member": "Hf_La, S = 1", "note": "on site 2 of O's 2 kinds (4 La at a mean 2.39 Å in the crystal); another state is close", "HSE06": 119.0, "r²SCAN": 140.0}, {"member": "Zr_La, S = 1", "note": "on site 2 of O's 2 kinds (4 La at a mean 2.39 Å in the crystal); another state is close; a small coupling of Zr is rough", "HSE06": 123.0, "DD-PBE0": 120.0, "r²SCAN": 145.0}, {"member": "v_O, S = 3/2", "note": "on site 2 of O's 2 kinds (4 La at a mean 2.39 Å in the crystal) and site 2 of O's 2 kinds (4 La at a mean 2.39 Å in the crystal); another state is close", "HSE06": 146.0, "DD-PBE0": 141.0, "r²SCAN": 209.0}]}, {"quantity": "the principal hyperfine coupling of ¹⁷O, for the shell and along the axis where it's largest in HSE06, in MHz", "methods_and_checks": ["These are calculated by DFT in VASP, in HSE06, a dielectric-dependent PBE0, r²SCAN and PBEsol, all at HSE06's static structure, with no spin–orbit coupling. Even in the hybrids, a small isotropic part can be off by tens of per cent or more for that reason, as each record's tests on radicals show. Each cell has one k-point. For the same spin density a coupling goes as 1/S. Against measured couplings, HSE06's median error in size was 7% for nuclei other than transition-metal guests' own, which passed our check, and 39% for those, which missed it: d³ and d⁵ ions were too small, and the d⁷ and d⁸ ions of Co, Ni and Cu too large."], "members": [{"member": "F_O, S = 1", "note": "on site 1 of O's 2 kinds (6 La at a mean 2.73 Å in the crystal) and site 2 of O's 2 kinds (4 La at a mean 2.39 Å in the crystal); another state is close", "HSE06": -4.65, "DD-PBE0": -4.58, "r²SCAN": -4.42, "PBEsol": -3.33}, {"member": "H_i, S = 1", "note": "on site 2 of O's 2 kinds (4 La at a mean 2.39 Å in the crystal); perhaps not the lowest state", "HSE06": -4.6, "DD-PBE0": -4.54, "r²SCAN": -6.15, "PBEsol": -2.74}, {"member": "Hf_La, S = 1", "note": "on site 2 of O's 2 kinds (4 La at a mean 2.39 Å in the crystal); another state is close", "HSE06": -6.86, "DD-PBE0": -6.77, "r²SCAN": -8.81, "PBEsol": -4.17}, {"member": "Zr_La, S = 1", "note": "on site 2 of O's 2 kinds (4 La at a mean 2.39 Å in the crystal); another state is close; a small coupling of Zr is rough", "HSE06": -6.59, "DD-PBE0": -6.52, "r²SCAN": -8.4, "PBEsol": -4.0}, {"member": "v_O, S = 3/2", "note": "on site 2 of O's 2 kinds (4 La at a mean 2.39 Å in the crystal) and site 2 of O's 2 kinds (4 La at a mean 2.39 Å in the crystal); another state is close", "HSE06": -3.27, "DD-PBE0": -3.22, "r²SCAN": -4.2, "PBEsol": -1.77}], "agreement": {"margin": 1.0, "all methods": {"on_each_member's_sign": {"agree": 5, "disagree": 0}, "on_each_pair's_order": {"agree": 4, "disagree": 0, "too_close_to_tell": 6}}, "DD-PBE0 against HSE06": {"on_each_member's_sign": {"agree": 5, "disagree": 0}, "on_each_pair's_order": {"agree": 8, "disagree": 0, "too_close_to_tell": 2}, "mean_difference": 0.068, "mean_absolute_difference_as_percent_of_the_mean_size": 1.3, "mean_absolute_difference_in_changes_between_members_as_percent_of_their_mean_size": 1.0}, "r²SCAN against HSE06": {"on_each_member's_sign": {"agree": 5, "disagree": 0}, "on_each_pair's_order": {"agree": 7, "disagree": 0, "too_close_to_tell": 3}, "mean_difference": -1.2, "mean_absolute_difference_as_percent_of_the_mean_size": 24.9, "mean_absolute_difference_in_changes_between_members_as_percent_of_their_mean_size": 57.1}, "PBEsol against HSE06": {"on_each_member's_sign": {"agree": 5, "disagree": 0}, "on_each_pair's_order": {"agree": 5, "disagree": 0, "too_close_to_tell": 5}, "mean_difference": 1.99, "mean_absolute_difference_as_percent_of_the_mean_size": 38.4, "mean_absolute_difference_in_changes_between_members_as_percent_of_their_mean_size": 41.8}}}]}